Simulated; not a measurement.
{"reaction": "NbCl5 + N2H4 → Nb(NH2NH)Cl4 + HCl", "what": "Protolysis in the gas: the NH2NH of N2H4 takes the place of Cl on Nb, and that leaves with its H.", "about": "One reaction of two uncharged molecules in the gas. The first is a precursor for atomic layer or chemical vapour deposition, a fragment of one or the product of its earlier exchanges, and the other a co-reactant, etchant, by-product or radical that it may meet. Such reactions run where doses overlap, and are only analogues of those on a surface. The reaction was listed by rule, so the same pair may react faster in another way, and its molecules may never have been made. Each is taken as a monomer, though some, such as BH3 and many of Al's, dimerise. Formulas show which atoms are joined, and no multiple bonds.", "method": {"program": "PySCF 2.15.1, in Gaussian basis sets with density fitting. Elements beyond Kr have scalar-relativistic core potentials, and lighter ones no relativity.", "search": "The learned potential OrbMol-v2 searched each molecule's shapes, conformers and spins. It sought the path from random guesses with the bonds half made, and by drawing the free molecules together, and followed each saddle down on both sides. Isomers of one complex are taken to interconvert freely.", "structures": "The lowest few forms of each molecule and the lowest path's saddles were relaxed in ωB97X-D3(BJ), in def2-TZVP with def2-SVP on C and H. So were that path's intermediates, and the reactants' complex and the deepest one where the potential binds them by over 34 kJ/mol, in one whole spin. That functional also gave the harmonic vibrations (by finite differences), the dipoles, the Mayer bond orders and the Hirshfeld charges, whose free atoms are spherical, spin-restricted Hartree–Fock ones.", "energies": "Single points on those structures in def2-TZVPD, with no counterpoise correction. ωB97M-V is the main method, and each molecule has the spin that is lowest in it. Open shells are unrestricted, and so is a singlet saddle, pair's complex or molecule with a partly filled d shell, where ωB97X-D3(BJ) finds that lower. Those states were tested for stability only in that functional, from which the others start. The d⁰ molecules of Cr, Ru and Os were tested too, unless a doubt says otherwise, but are taken as open shells only where all four functionals prefer that by 8 kJ/mol or more, since exact exchange favours it. Other singlet molecules are restricted and untested. r²SCAN has no exact exchange, and usually puts barriers too low. Spin–orbit coupling is left out, but for the levels of free O, OH and halogen atoms, which are from separate first-order PBE0 runs in our DFT code.", "CCSD(T)": "On restricted Hartree–Fock orbitals with a frozen core, in def2-TZVPP, plus MP2's change on going to def2-QZVPP. It isn't extrapolated to a complete basis. Transition metals' outer s and p shells, and the d shells of Ga to Br and In to I, are correlated in these valence bases with no counterpoise correction, which overbinds their saddles and complexes (by up to 26 kJ/mol, or 39%, in a few tests in MP2).", "thermal_terms": "Ideal gases at 1 bar, of rigid rotors with unscaled harmonic vibrations, each in one conformer. The entropy of modes under about 100 cm⁻¹ is damped by Grimme's formula. All the methods share these terms.", "rates": "Transition-state theory from the free reactants over each saddle, with Eckart's tunnelling. That is in series with their meeting, as hard spheres 5 Å across, and with the products' parting, by detailed balance with such a meeting (or for a single product, with its falling apart at kT/h). They're forward rates, in the limit of high pressure, with any complex in a steady state. An error of 10 kJ/mol changes one eightfold at 300 °C. The shared entropies' error can be tenfold too, and isn't in the spread."}, "known_errors": ["Against measurements on small molecules, ωB97M-V missed three of our five marks. Its reaction enthalpies are off by 7 kJ/mol on average (8%) in 27 cases with no transition metal, which passed, and by 20 (24%) in 14 with one, which missed. Its 16 rates of abstraction are off threefold on average, which passed. Its 12 other rates are off twentyfold, and their changes between like cases by 106%, which missed. The worst are its only two of transition metals: Ti(NMe2)4 with NH3 is ten million times too slow, for no known reason, and Fe(CO)4 with H2, which changes spin, 20,000 times too fast. Its 20 activation energies are off by 7 kJ/mol (42%), which missed. In that order CCSD(T), which lacks that Ti case, is off by 6%, 16%, elevenfold, eightfold and 21%. Four more cases have no calculated rate. Nearly all the rates are of silanes and germanes, and none is of Mo, W, Ru, Rh or Ir, nor of an exchange between centres, a silylation, an addition to an oxo or a transfer of O.", "In 47 random cases with a rate, most of them small, a separate search from other random starts gave one over ten times higher in 1 (2%), by 300,000 times, and over ten times lower in 2.", "DFT refines only the potential's lowest saddle for a stage, unless that fails. "], "molecules": {"NbCl5": {"spin": "singlet", "reacting_bonds": ["Nb–Cl 2.30 Å, order 1.13"], "charges_e": ["Nb +0.74"], "dipole_D": 0.02, "symmetry_number": 6}, "N2H4": {"spin": "singlet", "reacting_bonds": ["H–N 1.02 Å, order 0.99"], "dipole_D": 2.04, "symmetry_number": 2}, "Nb(NH2NH)Cl4": {"spin": "singlet", "reacting_bonds": ["Nb–N 1.93 Å, order 1.00; summed over that group's 2 donor atoms, 1.50"], "charges_e": ["Nb +0.73"], "dipole_D": 7.19, "symmetry_number": 1}, "HCl": {"spin": "singlet", "reacting_bonds": ["H–Cl 1.28 Å, order 0.99"], "dipole_D": 1.26, "symmetry_number": 1}}, "reaction_enthalpy_at_298_K_kJ_mol": {"ωB97M-V": -42.2, "PW6B95-D3(BJ)": -35.9, "PBE0-D3(BJ)": -35.8, "r²SCAN-D4": -31.7, "CCSD(T)": -43.1, "range": "11.4 kJ/mol, 30% of their mean size", "signs": "agree"}, "of_which_zero_point_kJ_mol": -9.3, "reaction_entropy_at_298_K_J_mol_K": -22.1, "ωB97M-V_reaction_free_energy_at_1_bar_kJ_mol": {"100 °C": -34.1, "200 °C": -32.4, "300 °C": -30.8, "400 °C": -29.5}, "paths": [{"whole_spin": "singlet", "tries": 256, "path": "The lowest found. A lower one may exist.", "stages": [{"saddle_between": "the reactants' complex and an intermediate that of the reacting bonds has only the old H–N and the new Nb–N, by descents in DFT", "imaginary_mode_cm-1": "58i", "enthalpy_over_the_free_reactants_at_298_K_kJ_mol": {"ωB97M-V": -21.6, "PW6B95-D3(BJ)": -19.7, "PBE0-D3(BJ)": -27.0, "r²SCAN-D4": -26.3, "CCSD(T)": -17.6, "range": "9.4 kJ/mol, 42% of their mean size", "signs": "agree"}, "of_which_zero_point_kJ_mol": 6.0, "entropy_at_298_K_J_mol_K": -187.3, "parting": ["Nb–Cl 3.61 Å, order 0.13", "H–N 1.06 Å, order 0.80"], "forming": ["Nb–N 2.18 Å, order 0.61; summed over that group's 2 donor atoms, 1.22", "H–Cl 2.00 Å, order 0.24"], "other_bonds_between_the_two": ["Cl–H 2.00 Å, order 0.24"], "charge_on_the_first_reactants_atoms_e": -0.34, "structure_Å": "Nb 0.00 0.00 0.00; Cl 0.99 -2.03 -0.01; Cl -1.80 -0.83 -1.13; Cl -1.23 0.22 1.88; Cl 2.30 -0.07 2.78; Cl 0.05 1.55 -1.78; N 2.03 0.77 0.10; H 2.61 0.28 0.84; H 2.51 1.20 -0.69; N 1.18 1.63 0.82; H 1.14 2.58 0.47; H 1.44 1.46 1.84"}, {"saddle_between": "an intermediate that of the reacting bonds has only the old H–N and the new Nb–N and the products' complex, by descents in DFT", "imaginary_mode_cm-1": "192i", "enthalpy_over_the_free_reactants_at_298_K_kJ_mol": {"ωB97M-V": -27.3, "PW6B95-D3(BJ)": -22.8, "PBE0-D3(BJ)": -36.4, "r²SCAN-D4": -37.2, "CCSD(T)": -25.2, "range": "14.4 kJ/mol, 48% of their mean size", "signs": "agree"}, "of_which_zero_point_kJ_mol": -1.1, "entropy_at_298_K_J_mol_K": -170.9, "parting": ["Nb–Cl 4.02 Å, order 0.05", "H–N 1.16 Å, order 0.58"], "forming": ["Nb–N 2.14 Å, order 0.69; summed over that group's 2 donor atoms, 1.29", "H–Cl 1.70 Å, order 0.45"], "other_bonds_between_the_two": ["Cl–H 2.21 Å, order 0.17"], "charge_on_the_first_reactants_atoms_e": -0.31, "structure_Å": "Nb 0.00 0.00 0.00; Cl 0.12 1.16 -2.04; Cl 2.62 1.01 2.87; Cl 0.96 -1.91 0.71; Cl -1.74 -1.10 -1.00; Cl -1.30 0.63 1.73; N 2.05 0.74 0.00; H 2.49 1.05 -0.87; H 2.71 0.43 0.75; N 1.19 1.67 0.60; H 1.16 2.57 0.14; H 1.58 1.65 1.70"}], "lowest_complexes_found": [{"what": "the reactants' complex", "enthalpy_over_the_free_reactants_at_298_K_kJ_mol": {"ωB97M-V": -118.2, "PW6B95-D3(BJ)": -113.6, "PBE0-D3(BJ)": -115.6, "r²SCAN-D4": -116.4, "range": "4.6 kJ/mol, 4% of their mean size", "signs": "agree"}, "entropy_at_298_K_J_mol_K": -148.9, "parting": ["Nb–Cl 2.32 Å, order 1.09", "H–N 1.02 Å, order 0.98"], "forming": ["Nb–N 2.34 Å, order 0.48; summed over that group's 2 donor atoms, 0.52", "H–Cl 2.59 Å, order 0.03"], "charge_on_the_first_reactants_atoms_e": -0.2}, {"what": "an intermediate that of the reacting bonds has only the old H–N and the new Nb–N", "enthalpy_over_the_free_reactants_at_298_K_kJ_mol": {"ωB97M-V": -26.5, "PW6B95-D3(BJ)": -24.4, "PBE0-D3(BJ)": -34.3, "r²SCAN-D4": -38.3, "range": "13.9 kJ/mol, 45% of their mean size", "signs": "agree"}, "entropy_at_298_K_J_mol_K": -162.7, "parting": ["Nb–Cl 4.29 Å, order 0.04", "H–N 1.07 Å, order 0.78"], "forming": ["Nb–N 2.16 Å, order 0.62; summed over that group's 2 donor atoms, 1.23", "H–Cl 1.95 Å, order 0.29"], "other_bonds_between_the_two": ["Cl–H 1.96 Å, order 0.28"], "charge_on_the_first_reactants_atoms_e": -0.31}]}], "rates": {"°C": [100, 200, 300, 400], "log10_rate_constant_cm3_per_molecule_and_s": {"ωB97M-V": [-13.2, -13.6, -13.9, -14.1], "PW6B95-D3(BJ)": [-13.5, -13.9, -14.1, -14.2], "PBE0-D3(BJ)": [-12.4, -13.0, -13.4, -13.6], "r²SCAN-D4": [-12.5, -13.1, -13.5, -13.7], "CCSD(T)": [-13.7, -14.1, -14.3, -14.4], "range": [1.3, 1.1, 0.9, 0.8]}, "ωB97M-V_log10_chance_per_collision": [-3.8, -4.3, -4.6, -4.8], "ωB97M-V_limited_at_300_°C_by": "a saddle", "ωB97M-V_tunnelling_factor_at_the_highest_saddle": [1.0, 1.0, 1.0, 1.0]}, "doubts": ["Some of these results are doubtful; see the notes after them."], "notes_on_the_results": {"doubts": ["Its highest saddle lies below the free reactants in electronic energy, where transition-state theory overstates the rate. No barrier was sought on the way into the complex before it."]}, "run_times": ["search over shapes, conformers and spins, with the learned potential OrbMol-v2, 4 runs (2 to 10 atoms): 10 to 41 s each on 4 vCPUs (AMD EPYC).", "ωB97X-D3(BJ) relaxations and vibrations, and single points in four functionals, in PySCF, 2 runs (6 to 10 atoms): 462 to 1,413 s each on 8 vCPUs (AMD EPYC).", "ωB97X-D3(BJ) relaxations and vibrations, and single points in four functionals, in PySCF, 2 runs (2 to 6 atoms): 8 to 35 s each on 4 vCPUs (AMD EPYC).", "search for a reaction's path, with the learned potential OrbMol-v2, 2 runs (12 atoms): 296 to 681 s each on 16 vCPUs (AMD EPYC).", "ωB97X-D3(BJ) saddle search and vibrations, and single points in four functionals, in PySCF, 2 runs (12 atoms): 1,655 to 1,806 s each on 16 vCPUs (AMD EPYC).", "ωB97X-D3(BJ) relaxation of a complex, its vibrations, and single points in four functionals, in PySCF, 2 runs (12 atoms): 647 to 994 s each on 16 vCPUs (AMD EPYC, Intel Xeon).", "CCSD(T) in a triple-zeta basis, and MP2 in that and a quadruple-zeta one, in PySCF, 2 runs (12 atoms): 2,289 to 2,791 s each on 32 vCPUs (AMD EPYC).", "CCSD(T) in a triple-zeta basis, and MP2 in that and a quadruple-zeta one, in PySCF, 2 runs (6 to 10 atoms): 583 to 2,449 s each on 16 vCPUs (AMD EPYC).", "CCSD(T) in a triple-zeta basis, and MP2 in that and a quadruple-zeta one, in PySCF, 2 runs (2 to 6 atoms): 4 to 22 s each on 4 vCPUs (AMD EPYC)."]}